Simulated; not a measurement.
{"formula": "RbNa2GaO3", "space_group": "Cmcm", "property": "effective masses", "method": {"name": "r²SCAN without spin–orbit coupling or phonons, as the bare bands' conductivity masses, averaged over each edge's carriers at 300 K", "program": "The DFT code and BoltzTraP2 26.3.1", "known_error": "We have no test on bands as narrow as its holes', whose masses depend strongly on the functional, and whose real carriers often hop as small polarons, while in our tests the electrons' masses of 12 semiconductors were 8% off HSE06's."}, "notes": ["A carrier's mass is the harmonic mean over directions.", "The distance to the next band is the least at one k-point, among the states within 0.1 eV of the edge.", "The remaining notes are on the crystal's structure and ground state.", "The gap in r²SCAN is typically 20 to 30% too narrow, by our tests."], "structure": {"cell": {"a": 10.12, "b": 6.691, "c": 6.177}, "sites": [["Rb", "4c", 0, 0.345, 0.25], ["Na", "8e", 0.2313, 0, 0], ["Ga", "4c", 0, 0.8367, 0.25], ["O", "4a", 0, 0, 0], ["O", "8g", 0.1583, 0.7048, 0.25]], "relaxed_in": "r²SCAN", "starting_structure": "a guess, made by putting other elements into another crystal's structure, and relaxing or resizing it with learned potentials"}, "values": {"electron_mass_mₑ": 0.37, "electron_masses_by_direction_mₑ": {"along c": 0.35, "along a": 0.37, "along b": 0.4}, "electron_density_of_states_mass_mₑ": 0.37, "effective_density_of_conduction_states_at_300_K_per_cm3": 5.6e+18, "conduction_bottom_at": "Γ", "distance_to_the_next_conduction_band_eV": 3.03, "hole_mass_mₑ": 6.0, "hole_masses_by_direction_mₑ": {"along c": 4.5, "along b": 5.7, "along a": 9.6}, "hole_density_of_states_mass_mₑ": 5.7, "effective_density_of_valence_states_at_300_K_per_cm3": 3.4e+20, "valence_top_at": "Γ", "distance_to_the_next_valence_band_eV": 0.0}, "ground_state": {"method": "r²SCAN", "program": "dft", "energy_above_hull_meV_per_atom": 0, "magnetic_order": "none"}, "run_times": {"this_property": ["r²SCAN single point with band energies, 2 runs (14 atoms, 48 k-points): 10 s (bands at 47 k-points) and 14 s (bands at 48 k-points) on 4 vCPUs.", "r²SCAN single point with band energies, 4 runs (14 atoms, 48 k-points): from 8 s to 19 s (both of those: bands at 320 k-points) on 16 vCPUs (AMD EPYC), summing to 47 s.", "BoltzTraP2, band interpolation and Boltzmann transport (14 atoms, 7 bands, 525 irreducible k-points): 19 s on 4 vCPUs (Intel Xeon).", "Together these used 15 vCPU-minutes."]}}